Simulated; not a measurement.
{"formula": "NiHf4S8", "space_group": "C2/m", "property": "Bader charges", "method": {"name": "r²SCAN, with Bader's analysis of the density", "program": "our DFT code", "known_error": "In our tests on over 100 crystals, our DFT code's and VASP's mean charges of an element differed by 0.01 e in the median, and by about 0.3 e at most, in perchlorates, where our DFT code's match a calculation with all the electrons."}, "notes": ["A Bader charge is not an oxidation state: in a salt it's usually smaller, and in an alloy it also counts how the atoms share the space.", "Our own script averages the atoms' charges, and gives any maximum of the density on a bond between two like atoms of a non-metal or metalloid to those atoms.", "Electrons between the atoms, as in an electride, count as an atom's unless the density has a maximum there.", "The values leave out spin–orbit coupling.", "The remaining notes are on the crystal's structure and ground state.", "Without a U, r²SCAN can turn an insulating sulfide or selenide with moments into a metal, as r²SCAN did GaV₄S₈ in our tests, though most such metals had no gap in HSE06 either.", "r²SCAN can give a metal moments that are too large, or that the real one lacks, and can choose the wrong order."], "values": {"mean_charges_e": {"Ni": 0.62, "Hf": 2.15, "S": -1.15}, "mean_basin_volumes_Å3": {"Ni": 11.2, "Hf": 12.2, "S": 24.9}}, "structure": {"cell": {"a": 11.587, "b": 7.204, "c": 8.461, "beta": 132.75}, "sites": [["Ni", "2a", 0, 0, 0], ["Hf", "4h", 0, 0.2525, 0.5], ["Hf", "4i", 0.2605, 0, 0.0014], ["S", "4i", 0.0361, 0, 0.3235], ["S", "4i", 0.4533, 0, 0.6636], ["S", "8j", 0.2045, 0.2417, 0.1659]], "relaxed_in": "r²SCAN", "starting_structure": "a guess, made by putting other elements into another crystal's structure, and relaxing or resizing it with learned potentials"}, "ground_state": {"method": "r²SCAN", "program": "our DFT code", "energy_above_hull_meV_per_atom": 62, "magnetic_order": "antiferromagnetic"}, "run_times": {"this_property": ["Our DFT code, r²SCAN single point with Bader charges, 2 runs (26 atoms, 180 k-points, spin-polarised): 1.8 to 5.1 min each on 16 vCPUs (AMD EPYC)."]}}